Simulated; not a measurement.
{"series": "Local modes of B_Si–Mg_Si(0) across hosts", "what_changes": "the host", "about": "These values are gathered from the members' own records, and the series may have further members that aren't given here. A pair of members is compared in the methods that have both. The methods disagree on it if two put it in opposite orders, each by more than any stated margin, and it's otherwise too close to tell if one is within that margin. Signs are counted likewise. A percentage is null where the mean size is within the margin. Agreement between methods doesn't show that they're right.", "quantities": [{"quantity": "the harmonic wavenumber of the highest local vibrational mode of the defect's light atoms and their neighbours, in cm⁻¹", "methods_and_checks": ["Plane-wave PAW DFT in VASP, by finite displacements, in cells of 64 to 224 sites. Each method relaxes the defect itself, on one fixed lattice. A mode counts as local only outside the host's phonon bands, so a defect with none may still vibrate faster than one whose mode lies in a gap between them. Another method's value is for the mode that is highest in r²SCAN, though it may not be that method's own highest. It's r²SCAN's value times their ratio, which may be from a smaller cell or fewer k-points. A small v is a vacancy. For modes of heavier atoms, r²SCAN passed a check against 45 measured lines in semiconductors, with none in an oxide. It found no mode for one. Its harmonic values of the rest were 2.0% off on average and 9% at worst, and its changes between defects in one host were 8% off, with the right sign in 269 of the 270 that were over 3%. HSE06 was about 2% off, and PBEsol and RPBE 3 to 4% too low."], "members": [{"member": "4H-SiC", "note": "In r²SCAN it lies in the gap between the host's phonon bands, from 627 to 740 cm⁻¹. It's mostly a motion of the atoms about the light ones. Its spin is undecided.", "r²SCAN": 702.0, "HSE06": 720.0, "PBEsol": 703.0, "RPBE": 708.0}, {"member": "α-quartz SiO₂", "note": "In r²SCAN it lies 13% above the host's phonon bands. The light atom with the largest share is B (56%), which is nearest to O at 1.36 Å and O at 1.36 Å.", "r²SCAN": 1383.0, "HSE06": 1409.0, "PBEsol": 1368.0, "RPBE": 1346.0}], "agreement": {"margin": 10.0, "all methods": {"on_each_member's_sign": {"agree": 2, "disagree": 0}, "on_each_pair's_order": {"agree": 1, "disagree": 0}}, "HSE06 against r²SCAN": {"on_each_member's_sign": {"agree": 2, "disagree": 0}, "on_each_pair's_order": {"agree": 1, "disagree": 0}, "mean_difference": 22.0, "mean_absolute_difference_as_percent_of_the_mean_size": 2.1, "mean_absolute_difference_in_changes_between_members_as_percent_of_their_mean_size": 1.2}, "PBEsol against r²SCAN": {"on_each_member's_sign": {"agree": 2, "disagree": 0}, "on_each_pair's_order": {"agree": 1, "disagree": 0}, "mean_difference": -7.0, "mean_absolute_difference_as_percent_of_the_mean_size": 0.8, "mean_absolute_difference_in_changes_between_members_as_percent_of_their_mean_size": 2.3}, "RPBE against r²SCAN": {"on_each_member's_sign": {"agree": 2, "disagree": 0}, "on_each_pair's_order": {"agree": 1, "disagree": 0}, "mean_difference": -15.5, "mean_absolute_difference_as_percent_of_the_mean_size": 2.1, "mean_absolute_difference_in_changes_between_members_as_percent_of_their_mean_size": 6.3}}}]}